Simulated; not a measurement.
{"material": "F-43m InAs(110) on Pnma BeAl₂O₄(010)", "family": "junctions of semiconductors and insulators", "design": {"substrate": "BeAl2O4", "film": "InAs", "fit": 1}, "method": "One abrupt interface between two stoichiometric slabs in vacuum, at 0 K, with the film strained to the substrate. Indices are on the axes of each space group's standard setting. Each crystal was relaxed beforehand in r²SCAN+rVV10 in VASP. The learned potential PET-MAD ranked its faces and endings, and with D3 chose the arrangement, and but for magnetic metals and some other magnets set the film's thinning and inner displacements and each slab's far face, which DFT holds as they are. r²SCAN+rVV10 in our DFT code (PAW, 480 eV, dipole correction) relaxed up to 6 Å on each side of the interface, and the same atoms of each slab alone, for up to three pairs of endings. The values are those of the pair with the highest work of separation less the cost of its two cuts, which is the potential's less what the bare slabs gain in DFT. Band edges are those of the unstrained bulk crystals in HSE06, plus any spin–orbit shift from r²SCAN in VASP, lined up by the atoms' potentials in each slab's middle, and followed to the interface along any field there.", "check_against_measurements": {"summary": "The valence offsets were compared with published measurements on 103 pairs, whatever face was measured, and the conduction offsets on 40, many of them derived from measured gaps. They were 0.91 and 0.93 eV off (root mean square). Half of the valence offsets were within 0.38 eV, but 19 missed by over 1 eV, and the worst by 3.9 eV. Sorted afterwards, those with a face that is said to be made neutral by a partly filled plane, or with a warning of a field, did no better than predicting no change, and those with a gap of over 6 eV were about 1.2 eV off. The work and the dipole are unchecked. About a fifth of the library was added after this comparison: most of its magnets, ordered alloys and semimetals, every crystal of over 24 atoms, and those with Pr, Nd or a noble gas.", "properties": {"valence offset": {"bar": "missed, with a mean error in a change of 0.92 eV, against a bar of 0.35 and 1.76 for predicting no change", "least_change_taken_as_resolved": "0.95 eV"}, "conduction offset": {"bar": "missed, with a mean error in a change of 0.70 eV, against a bar of 0.35 and 1.42 for predicting no change", "least_change_taken_as_resolved": "0.95 eV"}}}, "known_limit": "Our DFT code often warns that a k-mesh, which is shifted off Γ, lacks the crystal's symmetry. For 107 bulk crystals with that warning, the HSE06 gaps were within 0.1 eV of VASP's. Its effect on the slabs is untested.", "warnings": ["Only those faces of BeAl₂O₄ that have small cells were tried, so it may have one of lower energy.", "Nothing tests how far the two crystals would react in time, or whether this interface could be grown. Other faces, endings or oxygen contents can give very different values."], "caution": "Some of these results are doubtful; see the notes after them.", "substrate": {"formula": "BeAl2O4", "space_group": "Pnma", "lattice_lengths_A": [9.377, 5.46, 4.415], "face": "(010)", "cells_in_the_ending": 1, "outer_planes_before_relaxing": "AlO₂, Be₂Al₂O₄ at 1.4 Å, Al₂O₄ at 2.8 Å (the cut goes through a plane of Al₂O₄, and leaves it partly filled, with AlO₂)", "on_the_relaxed_bare_face": "each element's outermost atom lies at a depth of 0.0 Å for O, 0.2 Å for Al and 1.4 Å for Be", "hse06_gap_eV": 8.41, "r2scan_rvv10_gap_without_spin_orbit_coupling_eV": 7.38, "spin_orbit_coupling_included": false, "bare_ionisation_energy_eV": 8.81, "bare_electron_affinity_eV": 0.4}, "film": {"formula": "InAs", "space_group": "F-43m", "lattice_lengths_A": [6.088, 6.088, 6.088], "face": "(110)", "cells_in_the_ending": 1, "outer_planes_before_relaxing": "InAs, InAs at 2.2 Å", "on_the_relaxed_bare_face": "each element's outermost atom lies at a depth of 0.0 Å for As and 0.7 Å for In", "note": "The lattice lengths are the unstrained crystal's, and the bare levels the strained film's.", "hse06_gap_eV": 0.29, "r2scan_rvv10_gap_without_spin_orbit_coupling_eV": 0.12, "spin_orbit_coupling_included": true, "bare_ionisation_energy_eV": 5.19, "bare_electron_affinity_eV": 4.9}, "fit": "3 cells of InAs(110) on 2 of BeAl₂O₄(010), with [1-10] along [001], in 82.8 Å² and 234 atoms; the film is strained by +2.7% and +2.5% in the plane and −1.8% along its normal", "values": {"valence_offset_eV": 3.71, "conduction_offset_eV": -4.4, "work_of_separation_J_per_m2": 0.63, "shortest_distance_across_A": 2.18, "interface_dipole_eV": 0.09, "alignment": "straddling (type I), with the lower conduction edge in InAs and the higher valence edge in InAs"}, "standard_errors": {}, "definitions": {"valence_offset_eV": "The film's valence edge less the substrate's.", "conduction_offset_eV": "The film's conduction edge less the substrate's.", "work_of_separation_J_per_m2": "The energy to part the interface into two relaxed slabs, with the film still strained.", "shortest_distance_across_A": "The shortest distance between an atom of the substrate and one of the film.", "interface_dipole_eV": "How far joining raises the film's levels against the substrate's, from where a common vacuum level puts them."}, "search": ["the learned potential PET-MAD, with D3's dispersion, relaxed 32 placings, and has a work of separation of 0.61 J/m² for this one", "BeAl₂O₄ ends, before relaxing and in one cell of its face, in AlO₂, Be₂Al₂O₄ at 1.4 Å, Al₂O₄ at 2.8 Å (the cut goes through a plane of Al₂O₄, and leaves it partly filled, with AlO₂)", "InAs ends, before relaxing and in one cell of its face, in InAs, InAs at 2.2 Å"], "other_endings": [], "bonding": "shortest distance across 2.18 Å (In–O, the film's atom first); contacts within 1.17 times their covalent radii and 0.7 Å of both atoms' shortest: In–O 2.4 per nm² at 2.18–2.26 Å, As–Al 2.4 per nm² at 2.40–2.79 Å", "structure": {"cell_A": [[4.415, 0.0, 0.0], [0.0, 18.755, 0.0], [0.0, 0.0, 53.76]], "symbols": "O Al O Be Be Al Al O O O O O O Al Al O O Be Be Al Al O O O O O O Al Al O O Be Be Al Al O O O O O O Al Al O O Be Be Al Al O O O O O O Al Al O O Be Be Al Al O O O O O O Al Al O O Be Be Al Al O O O O O Al O O Al O Be Be Al Al O O O O O O Al Al O O Be Be Al Al O O O O O O Al Al O O Be Be Al Al O O O O O O Al Al O O Be Be Al Al O O O O O O Al Al O O Be Be Al Al O O O O O O Al Al O O Be Be Al Al O O O O O Al O In As In As In As In As In As In As In As In As In As In As In As In As In As In As In As In As In As In As In As In As In As In As In As In As In As In As In As In As In As In As In As In As In As", "substrate_atoms": 168, "positions_from_the_learned_potential_A": [[3.26, 8.02, 7.12], [4.34, 18.69, 7.35], [0.93, 1.44, 7.31], [1.86, 0.81, 8.49], [0.14, 5.35, 8.69], [0.09, 2.46, 8.71], [2.44, 7.3, 8.56], [3.4, 0.89, 8.61], [3.1, 5.62, 8.47], [0.89, 4.02, 8.53], [1.14, 8.68, 8.57], [1.04, 6.22, 9.7], [1.13, 1.48, 9.87], [2.17, 4.67, 9.73], [0.0, 18.74, 9.97], [3.3, 3.14, 9.97], [3.3, 7.87, 10.05], [2.51, 8.52, 11.31], [4.1, 3.85, 11.26], [0.03, 6.8, 11.25], [2.19, 2.15, 11.29], [0.95, 8.51, 11.29], [1.26, 3.85, 11.24], [3.34, 5.31, 11.23], [3.27, 0.64, 11.3], [3.28, 7.85, 12.55], [3.34, 3.16, 12.55], [0.0, 0.0, 12.63], [2.21, 4.69, 12.63], [1.13, 1.53, 12.72], [1.07, 6.22, 12.72], [1.92, 0.87, 14.0], [0.29, 5.56, 14.0], [4.39, 2.56, 14.0], [2.23, 7.24, 14.0], [3.47, 0.85, 14.0], [3.15, 5.54, 14.0], [1.07, 4.06, 14.0], [1.14, 8.75, 14.0], [1.07, 6.22, 15.28], [1.13, 1.53, 15.28], [2.21, 4.69, 15.36], [0.0, 0.0, 15.36], [3.34, 3.16, 15.45], [3.28, 7.85, 15.45], [2.5, 8.51, 16.73], [4.12, 3.82, 16.73], [0.02, 6.82, 16.73], [2.18, 2.13, 16.73], [0.94, 8.53, 16.73], [1.27, 3.84, 16.73], [3.35, 5.32, 16.73], [3.27, 0.63, 16.73], [3.28, 7.85, 18.01], [3.34, 3.16, 18.01], [0.0, 0.0, 18.09], [2.21, 4.69, 18.09], [1.13, 1.53, 18.18], [1.07, 6.22, 18.18], [1.9, 0.85, 19.46], [0.29, 5.54, 19.41], [4.4, 2.55, 19.42], [2.23, 7.26, 19.46], [3.47, 0.84, 19.48], [3.15, 5.57, 19.45], [1.07, 4.06, 19.43], [1.14, 8.76, 19.5], [1.08, 6.21, 20.67], [1.1, 1.56, 20.75], [2.2, 4.72, 20.79], [4.38, 0.04, 20.98], [3.34, 3.23, 20.8], [3.24, 7.85, 21.04], [2.35, 8.74, 22.05], [4.08, 3.83, 22.2], [0.15, 6.79, 22.1], [2.33, 2.22, 21.98], [0.89, 8.46, 22.24], [1.22, 3.83, 22.14], [3.31, 5.38, 22.19], [3.09, 0.63, 22.16], [3.22, 3.11, 23.29], [2.18, 4.66, 23.5], [0.97, 6.1, 23.59], [3.26, 17.4, 7.12], [4.34, 9.31, 7.35], [0.93, 10.81, 7.31], [1.86, 10.19, 8.49], [0.14, 14.73, 8.69], [0.09, 11.83, 8.71], [2.44, 16.68, 8.56], [3.4, 10.26, 8.61], [3.1, 14.99, 8.47], [0.89, 13.4, 8.53], [1.14, 18.06, 8.57], [1.04, 15.6, 9.7], [1.13, 10.85, 9.87], [2.17, 14.04, 9.73], [0.0, 9.36, 9.97], [3.3, 12.51, 9.97], [3.3, 17.24, 10.05], [2.51, 17.9, 11.31], [4.1, 13.22, 11.26], [0.03, 16.18, 11.25], [2.19, 11.53, 11.29], [0.95, 17.89, 11.29], [1.26, 13.23, 11.24], [3.34, 14.69, 11.23], [3.27, 10.01, 11.3], [3.28, 17.22, 12.55], [3.34, 12.53, 12.55], [0.0, 9.38, 12.63], [2.21, 14.07, 12.63], [1.13, 10.91, 12.72], [1.07, 15.6, 12.72], [1.92, 10.25, 14.0], [0.29, 14.94, 14.0], [4.39, 11.93, 14.0], [2.23, 16.62, 14.0], [3.47, 10.22, 14.0], [3.15, 14.91, 14.0], [1.07, 13.44, 14.0], [1.14, 18.13, 14.0], [1.07, 15.6, 15.28], [1.13, 10.91, 15.28], [2.21, 14.07, 15.36], [0.0, 9.38, 15.36], [3.34, 12.53, 15.45], [3.28, 17.22, 15.45], [2.5, 17.88, 16.73], [4.12, 13.19, 16.73], [0.02, 16.2, 16.73], [2.18, 11.51, 16.73], [0.94, 17.91, 16.73], [1.27, 13.22, 16.73], [3.35, 14.7, 16.73], [3.27, 10.01, 16.73], [3.28, 17.22, 18.01], [3.34, 12.53, 18.01], [0.0, 9.38, 18.09], [2.21, 14.07, 18.09], [1.13, 10.91, 18.18], [1.07, 15.6, 18.18], [1.9, 10.22, 19.46], [0.3, 14.92, 19.41], [4.4, 11.92, 19.44], [2.23, 16.64, 19.46], [3.47, 10.22, 19.49], [3.16, 14.92, 19.43], [1.07, 13.42, 19.45], [1.14, 18.13, 19.5], [1.08, 15.58, 20.66], [1.11, 10.94, 20.74], [2.21, 14.08, 20.78], [4.39, 9.41, 20.98], [3.39, 12.59, 20.92], [3.25, 17.21, 21.0], [2.35, 18.07, 22.02], [4.15, 13.34, 22.29], [0.15, 16.18, 22.09], [2.28, 11.61, 22.0], [0.89, 17.84, 22.26], [1.29, 13.17, 22.22], [3.31, 14.8, 22.09], [3.13, 10.07, 22.19], [3.32, 12.83, 23.58], [2.22, 14.34, 23.47], [0.87, 15.4, 23.52], [0.16, 11.73, 45.93], [2.37, 10.47, 46.64], [2.37, 9.04, 44.4], [0.16, 7.53, 44.3], [0.16, 12.14, 42.18], [2.37, 10.61, 42.23], [2.37, 9.03, 40.1], [0.16, 7.51, 40.1], [0.16, 5.91, 37.98], [2.37, 10.64, 37.98], [2.37, 9.03, 35.87], [0.16, 7.51, 35.87], [0.16, 12.16, 33.76], [2.37, 10.64, 33.76], [2.37, 9.03, 31.64], [0.16, 7.51, 31.64], [0.18, 12.21, 29.51], [2.38, 10.73, 29.61], [2.14, 9.25, 27.47], [4.39, 7.77, 27.62], [4.01, 11.81, 25.45], [1.84, 10.39, 25.16], [0.16, 5.48, 45.93], [2.37, 4.21, 46.64], [2.37, 2.79, 44.4], [0.16, 1.28, 44.3], [0.16, 5.89, 42.18], [2.37, 4.36, 42.23], [2.37, 2.78, 40.1], [0.16, 1.26, 40.1], [0.16, 18.41, 37.98], [2.37, 4.38, 37.98], [2.37, 2.78, 35.87], [0.16, 1.26, 35.87], [0.16, 5.91, 33.76], [2.37, 4.38, 33.76], [2.37, 2.78, 31.64], [0.16, 1.26, 31.64], [0.12, 5.9, 29.52], [2.36, 4.33, 29.53], [2.55, 2.68, 27.44], [0.36, 1.16, 27.31], [0.39, 6.12, 25.68], [2.57, 4.74, 25.86], [0.16, 17.98, 45.93], [2.37, 16.72, 46.64], [2.37, 15.29, 44.4], [0.16, 13.78, 44.3], [0.16, 18.4, 42.18], [2.37, 16.86, 42.23], [2.37, 15.28, 40.1], [0.16, 13.76, 40.1], [0.16, 12.16, 37.98], [2.37, 16.89, 37.98], [2.37, 15.28, 35.87], [0.16, 13.76, 35.87], [0.16, 18.41, 33.76], [2.37, 16.89, 33.76], [2.37, 15.28, 31.64], [0.16, 13.76, 31.64], [0.19, 18.4, 29.53], [2.38, 16.86, 29.49], [2.44, 15.21, 27.39], [0.16, 13.69, 27.31], [0.61, 17.83, 25.66], [2.82, 16.56, 25.09]], "relaxed_positions_A": [[3.26, 8.02, 7.12], [4.34, 18.69, 7.35], [0.93, 1.44, 7.31], [1.86, 0.81, 8.49], [0.14, 5.35, 8.69], [0.09, 2.46, 8.71], [2.44, 7.3, 8.56], [3.4, 0.89, 8.61], [3.1, 5.62, 8.47], [0.89, 4.02, 8.53], [1.14, 8.68, 8.57], [1.04, 6.22, 9.7], [1.13, 1.48, 9.87], [2.17, 4.67, 9.73], [0.0, 18.74, 9.97], [3.3, 3.14, 9.97], [3.3, 7.87, 10.05], [2.51, 8.52, 11.31], [4.1, 3.85, 11.26], [0.03, 6.8, 11.25], [2.19, 2.15, 11.29], [0.95, 8.51, 11.29], [1.26, 3.85, 11.24], [3.34, 5.31, 11.23], [3.27, 0.64, 11.3], [3.28, 7.85, 12.55], [3.34, 3.16, 12.55], [0.0, 0.0, 12.63], [2.21, 4.69, 12.63], [1.13, 1.53, 12.72], [1.07, 6.22, 12.72], [1.92, 0.87, 14.0], [0.29, 5.56, 14.0], [4.39, 2.56, 14.0], [2.23, 7.24, 14.0], [3.47, 0.85, 14.0], [3.15, 5.54, 14.0], [1.07, 4.06, 14.0], [1.14, 8.75, 14.0], [1.07, 6.22, 15.28], [1.13, 1.53, 15.28], [2.21, 4.69, 15.36], [0.0, 0.0, 15.36], [3.34, 3.16, 15.45], [3.28, 7.85, 15.45], [2.5, 8.51, 16.73], [4.12, 3.82, 16.73], [0.02, 6.82, 16.73], [2.18, 2.13, 16.73], [0.94, 8.53, 16.73], [1.27, 3.84, 16.73], [3.35, 5.32, 16.73], [3.27, 0.63, 16.73], [3.28, 7.85, 18.01], [3.34, 3.16, 18.01], [0.0, 0.0, 18.09], [2.21, 4.69, 18.09], [1.13, 1.53, 18.18], [1.07, 6.22, 18.18], [1.9, 0.85, 19.47], [0.29, 5.54, 19.42], [4.4, 2.55, 19.43], [2.23, 7.26, 19.47], [3.47, 0.84, 19.48], [3.15, 5.56, 19.45], [1.07, 4.06, 19.43], [1.14, 8.76, 19.49], [1.08, 6.21, 20.68], [1.09, 1.56, 20.75], [2.2, 4.72, 20.8], [4.38, 0.04, 20.98], [3.34, 3.22, 20.8], [3.24, 7.85, 21.04], [2.36, 8.74, 22.06], [4.08, 3.84, 22.21], [0.16, 6.78, 22.11], [2.33, 2.22, 21.99], [0.9, 8.45, 22.24], [1.22, 3.82, 22.15], [3.31, 5.37, 22.19], [3.09, 0.64, 22.17], [3.22, 3.11, 23.3], [2.18, 4.66, 23.52], [0.98, 6.09, 23.59], [3.26, 17.4, 7.12], [4.34, 9.31, 7.35], [0.93, 10.81, 7.31], [1.86, 10.19, 8.49], [0.14, 14.73, 8.69], [0.09, 11.83, 8.71], [2.44, 16.68, 8.56], [3.4, 10.26, 8.61], [3.1, 14.99, 8.47], [0.89, 13.4, 8.53], [1.14, 18.06, 8.57], [1.04, 15.6, 9.7], [1.13, 10.85, 9.87], [2.17, 14.04, 9.73], [0.0, 9.36, 9.97], [3.3, 12.51, 9.97], [3.3, 17.24, 10.05], [2.51, 17.9, 11.31], [4.1, 13.22, 11.26], [0.03, 16.18, 11.25], [2.19, 11.53, 11.29], [0.95, 17.89, 11.29], [1.26, 13.23, 11.24], [3.34, 14.69, 11.23], [3.27, 10.01, 11.3], [3.28, 17.22, 12.55], [3.34, 12.53, 12.55], [0.0, 9.38, 12.63], [2.21, 14.07, 12.63], [1.13, 10.91, 12.72], [1.07, 15.6, 12.72], [1.92, 10.25, 14.0], [0.29, 14.94, 14.0], [4.39, 11.93, 14.0], [2.23, 16.62, 14.0], [3.47, 10.22, 14.0], [3.15, 14.91, 14.0], [1.07, 13.44, 14.0], [1.14, 18.13, 14.0], [1.07, 15.6, 15.28], [1.13, 10.91, 15.28], [2.21, 14.07, 15.36], [0.0, 9.38, 15.36], [3.34, 12.53, 15.45], [3.28, 17.22, 15.45], [2.5, 17.88, 16.73], [4.12, 13.19, 16.73], [0.02, 16.2, 16.73], [2.18, 11.51, 16.73], [0.94, 17.91, 16.73], [1.27, 13.22, 16.73], [3.35, 14.7, 16.73], [3.27, 10.01, 16.73], [3.28, 17.22, 18.01], [3.34, 12.53, 18.01], [0.0, 9.38, 18.09], [2.21, 14.07, 18.09], [1.13, 10.91, 18.18], [1.07, 15.6, 18.18], [1.9, 10.22, 19.47], [0.29, 14.92, 19.41], [4.4, 11.92, 19.45], [2.23, 16.63, 19.46], [3.47, 10.22, 19.49], [3.15, 14.92, 19.43], [1.07, 13.42, 19.44], [1.14, 18.13, 19.5], [1.08, 15.58, 20.66], [1.11, 10.94, 20.75], [2.2, 14.08, 20.79], [4.39, 9.41, 20.99], [3.38, 12.59, 20.92], [3.25, 17.21, 21.0], [2.35, 18.06, 22.04], [4.14, 13.34, 22.29], [0.14, 16.17, 22.09], [2.29, 11.62, 22.03], [0.88, 17.83, 22.26], [1.28, 13.18, 22.21], [3.3, 14.79, 22.09], [3.13, 10.07, 22.18], [3.29, 12.8, 23.56], [2.23, 14.35, 23.48], [0.86, 15.38, 23.52], [0.16, 11.74, 45.94], [2.37, 10.47, 46.66], [2.38, 9.05, 44.41], [0.17, 7.53, 44.32], [0.17, 12.15, 42.2], [2.38, 10.61, 42.25], [2.38, 9.04, 40.12], [0.17, 7.51, 40.12], [0.17, 5.91, 38.0], [2.37, 10.64, 38.0], [2.38, 9.04, 35.89], [0.17, 7.51, 35.89], [0.17, 12.16, 33.77], [2.37, 10.64, 33.77], [2.38, 9.04, 31.66], [0.17, 7.51, 31.66], [0.18, 12.22, 29.53], [2.38, 10.74, 29.62], [2.13, 9.25, 27.48], [4.38, 7.78, 27.63], [4.02, 11.77, 25.44], [1.83, 10.36, 25.12], [0.16, 5.48, 45.94], [2.37, 4.22, 46.66], [2.38, 2.79, 44.41], [0.17, 1.28, 44.32], [0.17, 5.9, 42.2], [2.38, 4.36, 42.25], [2.38, 2.79, 40.12], [0.17, 1.26, 40.12], [0.17, 18.42, 38.0], [2.37, 4.39, 38.0], [2.38, 2.79, 35.89], [0.17, 1.26, 35.89], [0.17, 5.91, 33.77], [2.37, 4.39, 33.77], [2.38, 2.79, 31.66], [0.17, 1.26, 31.66], [0.11, 5.9, 29.54], [2.35, 4.33, 29.54], [2.54, 2.67, 27.44], [0.35, 1.14, 27.31], [0.39, 6.13, 25.69], [2.57, 4.74, 25.89], [0.16, 17.99, 45.94], [2.37, 16.72, 46.66], [2.38, 15.3, 44.41], [0.17, 13.79, 44.32], [0.17, 18.4, 42.2], [2.38, 16.87, 42.25], [2.38, 15.29, 40.12], [0.17, 13.77, 40.12], [0.17, 12.16, 38.0], [2.37, 16.89, 38.0], [2.38, 15.29, 35.89], [0.17, 13.77, 35.89], [0.17, 18.42, 33.77], [2.37, 16.89, 33.77], [2.38, 15.29, 31.66], [0.17, 13.77, 31.66], [0.2, 18.4, 29.54], [2.4, 16.86, 29.51], [2.47, 15.2, 27.43], [0.2, 13.67, 27.3], [0.63, 17.82, 25.66], [2.84, 16.54, 25.11]], "largest_force_eV_per_A": 0.047}, "notes_on_the_results": {"warnings": ["BeAl₂O₄'s bare levels, and so the dipole, are those of its partly filled plane, and may be far from a real surface's. So may the line-up, where the crystals hardly bond.", "r²SCAN all but closes InAs's gap, so its edges are less sure."]}, "run_times": ["structure search with the learned potential PET-MAD and D3 (234 atoms): 676 s on 16 vCPUs (AMD EPYC).", "r²SCAN+rVV10 potentials and edges of a bulk crystal in our DFT code, 2 runs (2 to 28 atoms): 4 s each on 16 vCPUs (AMD EPYC).", "HSE06 band edges of a bulk crystal in our DFT code, 2 runs (2 to 28 atoms): 6 to 11 s each on 16 vCPUs (AMD EPYC).", "r²SCAN+rVV10 relaxation of a slab in our DFT code, 3 runs (66 to 234 atoms): 79 to 2,610 s each on 16 vCPUs (AMD EPYC, Intel Xeon).", "r²SCAN+rVV10 single point of a slab in our DFT code, 3 runs (66 to 234 atoms): 59 to 303 s each on 16 vCPUs (AMD EPYC)."]}